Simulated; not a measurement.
{"material": "F-43m GaAs(110) on F-43m GaP(110)", "family": "junctions of semiconductors and insulators", "design": {"substrate": "GaP", "film": "GaAs", "fit": 1}, "method": "One abrupt interface between two stoichiometric slabs in vacuum, at 0 K, with the film strained to the substrate. Each crystal was relaxed beforehand in r²SCAN+rVV10 in VASP. The learned potential PET-MAD ranked its faces and endings, and with D3 chose the arrangement, and but for a ferromagnet set the film's thinning and inner displacements and each slab's far face, which DFT holds as they are. r²SCAN+rVV10 in our DFT code (PAW, 480 eV, dipole correction) relaxed up to 6 Å on each side of the interface, and the same atoms of each slab alone, for up to three pairs of endings. The values are those of the pair with the highest work of separation less what its two cuts cost in the potential. Band edges are those of the unstrained bulk crystals in HSE06, plus any spin–orbit shift from r²SCAN in VASP, lined up by the atoms' potentials in each slab's middle, and followed to the interface along any field there.", "check_against_measurements": {"summary": "The valence offsets were compared with published measurements on 103 pairs, whatever face was measured, and the conduction offsets on 40, many of them derived from measured gaps. They were 0.91 and 0.93 eV off (root mean square). Half of the valence offsets were within 0.38 eV, but 19 missed by over 1 eV, and the worst by 3.9 eV. Sorted afterwards, those with a face that is said to be made neutral by a partly filled plane, or with a warning of a field, did no better than predicting no change, and those with a gap of over 6 eV were about 1.2 eV off. The work and the dipole are unchecked. About a fifth of the library was added after this comparison: most of its magnets, ordered alloys and semimetals, every crystal of over 24 atoms, and those with Pr, Nd or a noble gas.", "properties": {"valence offset": {"bar": "missed, with a mean error in a change of 0.92 eV, against a bar of 0.35 and 1.76 for predicting no change", "least_change_taken_as_resolved": "0.95 eV"}, "conduction offset": {"bar": "missed, with a mean error in a change of 0.70 eV, against a bar of 0.35 and 1.42 for predicting no change", "least_change_taken_as_resolved": "0.95 eV"}}}, "known_limit": "Our DFT code often warns that a k-mesh, which is shifted off Γ, lacks the crystal's symmetry. For 107 bulk crystals with that warning, the HSE06 gaps were within 0.1 eV of VASP's. Its effect on the slabs is untested.", "warnings": ["Nothing tests whether the two crystals would react, or whether this interface could be grown. Other faces, endings or oxygen contents can give very different values."], "substrate": {"formula": "GaP", "space_group": "F-43m", "lattice_lengths_A": [5.434, 5.434, 5.434], "face": "(110)", "cells_in_the_ending": 1, "outer_planes_before_relaxing": "GaP, GaP at 1.9 Å", "hse06_gap_eV": 2.21, "spin_orbit_coupling_included": true, "bare_ionisation_energy_eV": 5.75, "bare_electron_affinity_eV": 3.54}, "film": {"formula": "GaAs", "space_group": "F-43m", "lattice_lengths_A": [5.65, 5.65, 5.65], "face": "(110)", "cells_in_the_ending": 1, "outer_planes_before_relaxing": "GaAs, GaAs at 2.0 Å", "hse06_gap_eV": 1.31, "spin_orbit_coupling_included": true, "bare_ionisation_energy_eV": 5.09, "bare_electron_affinity_eV": 3.78}, "fit": "1 cell of GaAs(110) on 1 of GaP(110), with [1-10] along [1-10], in 20.9 Å² and 44 atoms; the film is strained by −3.8% and −3.8% in the plane and +2.5% along its normal", "values": {"valence_offset_eV": 0.6, "conduction_offset_eV": -0.3, "work_of_separation_J_per_m2": 1.91, "shortest_distance_across_A": 2.34, "interface_dipole_eV": -0.06, "alignment": "straddling (type I), with the lower conduction edge in GaAs and the higher valence edge in GaAs"}, "standard_errors": {}, "definitions": {"valence_offset_eV": "The film's valence edge less the substrate's.", "conduction_offset_eV": "The film's conduction edge less the substrate's.", "work_of_separation_J_per_m2": "The energy to part the interface into two relaxed slabs, with the film still strained.", "shortest_distance_across_A": "The shortest distance between an atom of the substrate and one of the film.", "interface_dipole_eV": "How far joining raises the film's levels against the substrate's, from where a common vacuum level puts them."}, "search": ["the learned potential PET-MAD, with D3's dispersion, relaxed 32 placings, and has a work of separation of 1.84 J/m² for this one", "GaP ends, before relaxing and in one cell of its face, in GaP, GaP at 1.9 Å", "GaAs ends, before relaxing and in one cell of its face, in GaAs, GaAs at 2.0 Å"], "other_endings": [], "bonding": "shortest distance across 2.34 Å (Ga–P, the film's atom first); contacts within 1.17 times their covalent radii and 0.7 Å of both atoms' shortest: Ga–P 4.8 per nm² at 2.34 Å, As–Ga 4.8 per nm² at 2.43 Å", "structure": {"cell_A": [[3.843, 0.0, 0.0], [0.0, 5.434, 0.0], [0.0, 0.0, 56.0]], "symbols": "Ga P Ga P Ga P Ga P Ga P Ga P Ga P Ga P Ga P Ga P Ga As Ga As Ga As Ga As Ga As Ga As Ga As Ga As Ga As Ga As Ga As Ga As", "substrate_atoms": 20, "positions_from_the_learned_potential_A": [[1.92, 2.34, 7.5], [3.84, 1.2, 6.9], [3.84, 0.0, 8.94], [1.92, 4.08, 9.03], [1.92, 2.7, 10.96], [3.84, 1.34, 10.92], [0.0, 0.0, 12.86], [1.92, 4.08, 12.86], [1.92, 2.72, 14.78], [0.0, 1.36, 14.78], [0.0, 0.0, 16.7], [1.92, 4.08, 16.7], [1.92, 2.72, 18.62], [0.0, 1.36, 18.62], [0.0, 5.43, 20.53], [1.92, 4.08, 20.54], [1.92, 2.71, 22.45], [3.84, 1.36, 22.44], [0.0, 5.42, 24.34], [1.92, 4.08, 24.36], [3.84, 5.08, 48.4], [1.92, 3.87, 49.1], [1.93, 2.8, 46.88], [0.01, 1.37, 46.74], [0.0, 0.05, 44.7], [1.92, 4.06, 44.75], [1.92, 2.78, 42.69], [0.0, 1.37, 42.69], [0.0, 0.07, 40.64], [1.92, 4.09, 40.64], [1.92, 2.78, 38.59], [0.0, 1.37, 38.59], [0.0, 0.07, 36.55], [1.92, 4.09, 36.55], [1.92, 2.78, 34.5], [0.0, 1.37, 34.5], [0.0, 0.07, 32.45], [1.92, 4.09, 32.45], [1.92, 2.79, 30.41], [0.0, 1.38, 30.42], [0.0, 0.07, 28.38], [1.92, 4.09, 28.37], [1.92, 2.79, 26.31], [3.84, 1.37, 26.34]], "relaxed_positions_A": [[1.92, 2.34, 7.5], [3.84, 1.2, 6.9], [3.84, 0.0, 8.94], [1.92, 4.08, 9.03], [1.92, 2.7, 10.96], [3.84, 1.34, 10.92], [0.0, 0.0, 12.86], [1.92, 4.08, 12.86], [1.92, 2.72, 14.78], [0.0, 1.36, 14.78], [0.0, 0.0, 16.7], [1.92, 4.08, 16.7], [1.92, 2.72, 18.62], [0.0, 1.36, 18.62], [0.0, 5.43, 20.53], [1.92, 4.08, 20.54], [1.92, 2.71, 22.45], [3.84, 1.36, 22.44], [0.0, 5.42, 24.34], [1.92, 4.08, 24.36], [3.84, 5.08, 48.4], [1.92, 3.87, 49.1], [1.93, 2.8, 46.88], [0.01, 1.37, 46.74], [0.0, 0.05, 44.7], [1.92, 4.06, 44.75], [1.92, 2.78, 42.69], [0.0, 1.37, 42.69], [0.0, 0.07, 40.64], [1.92, 4.09, 40.64], [1.92, 2.78, 38.59], [0.0, 1.37, 38.59], [0.0, 0.07, 36.55], [1.92, 4.09, 36.55], [1.92, 2.78, 34.5], [0.0, 1.37, 34.5], [0.0, 0.07, 32.45], [1.92, 4.09, 32.45], [1.92, 2.79, 30.41], [0.0, 1.38, 30.42], [0.0, 0.07, 28.38], [1.92, 4.09, 28.37], [1.92, 2.79, 26.31], [3.84, 1.37, 26.34]], "largest_force_eV_per_A": 0.062}, "run_times": ["structure search with the learned potential PET-MAD and D3 (44 atoms): 80 s on 16 vCPUs (AMD EPYC).", "r²SCAN+rVV10 potentials and edges of a bulk crystal in our DFT code, 2 runs (2 atoms): 3 to 9 s each on 16 vCPUs (AMD EPYC, Intel Xeon).", "HSE06 band edges of a bulk crystal in our DFT code, 2 runs (2 atoms): 8 to 11 s each on 16 vCPUs (Intel Xeon).", "r²SCAN+rVV10 relaxation of a slab in our DFT code, 3 runs (20 to 44 atoms): 27 to 72 s each on 16 vCPUs (AMD EPYC, Intel Xeon).", "r²SCAN+rVV10 single point of a slab in our DFT code, 3 runs (20 to 44 atoms): 8 to 34 s each on 16 vCPUs (AMD EPYC, Intel Xeon)."]}